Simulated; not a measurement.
{"material": "Pm-3m LaAlO₃(110) on Pnma Sb₂S₃(101)", "family": "junctions of semiconductors and insulators", "design": {"substrate": "Sb2S3", "film": "LaAlO3 Pm-3m", "fit": 1}, "method": "One abrupt interface between two stoichiometric slabs in vacuum, at 0 K, with the film strained to the substrate. Indices are on the axes of each space group's standard setting. Each crystal was relaxed beforehand in r²SCAN+rVV10 in VASP. The learned potential PET-MAD ranked its faces and endings, and with D3 chose the arrangement, and but for magnetic metals and some other magnets set the film's thinning and inner displacements and each slab's far face, which DFT holds as they are. r²SCAN+rVV10 in our DFT code (PAW, 480 eV, dipole correction) relaxed up to 6 Å on each side of the interface, and the same atoms of each slab alone, for up to three pairs of endings. The values are those of the pair with the highest work of separation less the cost of its two cuts, which is the potential's less what the bare slabs gain in DFT. Band edges are those of the unstrained bulk crystals in HSE06, plus any spin–orbit shift from r²SCAN in VASP, lined up by the atoms' potentials in each slab's middle, and followed to the interface along any field there.", "check_against_measurements": {"summary": "The valence offsets were compared with published measurements on 103 pairs, whatever face was measured, and the conduction offsets on 40, many of them derived from measured gaps. They were 0.91 and 0.93 eV off (root mean square). Half of the valence offsets were within 0.38 eV, but 19 missed by over 1 eV, and the worst by 3.9 eV. Sorted afterwards, those with a face that is said to be made neutral by a partly filled plane, or with a warning of a field, did no better than predicting no change, and those with a gap of over 6 eV were about 1.2 eV off. The work and the dipole are unchecked. About a fifth of the library was added after this comparison: most of its magnets, ordered alloys and semimetals, every crystal of over 24 atoms, and those with Pr, Nd or a noble gas.", "properties": {"valence offset": {"bar": "missed, with a mean error in a change of 0.92 eV, against a bar of 0.35 and 1.76 for predicting no change", "least_change_taken_as_resolved": "0.95 eV"}, "conduction offset": {"bar": "missed, with a mean error in a change of 0.70 eV, against a bar of 0.35 and 1.42 for predicting no change", "least_change_taken_as_resolved": "0.95 eV"}}}, "warnings": ["Nothing tests how far the two crystals would react in time, or whether this interface could be grown. Other faces, endings or oxygen contents can give very different values."], "caution": "Some of these results are doubtful; see the notes after them.", "substrate": {"formula": "Sb2S3", "space_group": "Pnma", "lattice_lengths_A": [11.443, 3.839, 11.22], "face": "(101)", "cells_in_the_ending": 1, "outer_planes_before_relaxing": "S, S at 1.3 Å, Sb at 1.7 Å, SbS at 2.1 Å", "on_the_relaxed_bare_face": "each element's outermost atom lies at a depth of 0.0 Å for S and 1.6 Å for Sb", "hse06_gap_eV": 1.78, "r2scan_rvv10_gap_without_spin_orbit_coupling_eV": 1.47, "spin_orbit_coupling_included": true, "bare_ionisation_energy_eV": 6.26, "bare_electron_affinity_eV": 4.47}, "film": {"formula": "LaAlO3", "space_group": "Pm-3m", "lattice_lengths_A": [3.775, 3.775, 3.775], "face": "(110)", "cells_in_the_ending": 1, "outer_planes_before_relaxing": "O, LaAlO at 1.3 Å, O₂ at 2.7 Å (the cut goes through a plane of O₂, and leaves it partly filled, with O)", "on_the_relaxed_bare_face": "each element's outermost atom lies at a depth of 0.0 Å for O, 0.9 Å for La and 1.1 Å for Al", "note": "The lattice lengths are the unstrained crystal's, and the bare levels the strained film's.", "hse06_gap_eV": 4.87, "r2scan_rvv10_gap_without_spin_orbit_coupling_eV": 4.0, "spin_orbit_coupling_included": true, "bare_ionisation_energy_eV": 7.31, "bare_electron_affinity_eV": 2.44}, "fit": "3 cells of LaAlO₃(110) on 1 of Sb₂S₃(101), with [001] along [010], in 61.5 Å² and 165 atoms; the film is strained by +1.7% and +0.1% in the plane and −0.4% along its normal", "values": {"valence_offset_eV": -1.66, "conduction_offset_eV": 1.42, "work_of_separation_J_per_m2": 0.65, "shortest_distance_across_A": 2.09, "interface_dipole_eV": -0.61, "alignment": "straddling (type I), with the lower conduction edge in Sb₂S₃ and the higher valence edge in Sb₂S₃"}, "standard_errors": {}, "definitions": {"valence_offset_eV": "The film's valence edge less the substrate's.", "conduction_offset_eV": "The film's conduction edge less the substrate's.", "work_of_separation_J_per_m2": "The energy to part the interface into two relaxed slabs, with the film still strained.", "shortest_distance_across_A": "The shortest distance between an atom of the substrate and one of the film.", "interface_dipole_eV": "How far joining raises the film's levels against the substrate's, from where a common vacuum level puts them."}, "search": ["the learned potential PET-MAD, with D3's dispersion, relaxed 32 placings, and has a work of separation of 0.74 J/m² for this one", "Sb₂S₃ ends, before relaxing and in one cell of its face, in S, S at 1.3 Å, Sb at 1.7 Å, SbS at 2.1 Å", "LaAlO₃ ends, before relaxing and in one cell of its face, in O, LaAlO at 1.3 Å, O₂ at 2.7 Å (the cut goes through a plane of O₂, and leaves it partly filled, with O)"], "other_endings": [], "bonding": "shortest distance across 2.09 Å (O–Sb, the film's atom first); contacts within 1.17 times their covalent radii and 0.7 Å of both atoms' shortest: O–Sb 1.6 per nm² at 2.09 Å, Al–S 1.6 per nm² at 2.57 Å, La–S 3.3 per nm² at 3.16–3.30 Å, La–Sb 1.6 per nm² at 3.89 Å", "structure": {"cell_A": [[3.839, 0.0, 0.0], [0.0, 16.026, 0.0], [0.0, 0.0, 57.6]], "symbols": "S S Sb S Sb Sb S Sb S S S S Sb S Sb Sb S Sb S S S S Sb S Sb Sb S Sb S S S S Sb S Sb Sb S Sb S S S S Sb S Sb Sb S Sb S S S S Sb S Sb Sb S Sb S S O La Al O O O La Al O O O La Al O O O La Al O O O La Al O O O La Al O O O La Al O O O La Al O O O La Al O O O La Al O O O La Al O O O La Al O O O La Al O O O La Al O O O La Al O O O La Al O O O La Al O O O La Al O O O La Al O O O La Al O O O La Al O O", "substrate_atoms": 60, "positions_from_the_learned_potential_A": [[2.88, 14.32, 6.94], [0.96, 11.51, 8.26], [0.96, 14.0, 8.52], [0.95, 8.05, 8.66], [2.87, 6.46, 9.01], [2.89, 10.73, 9.95], [0.96, 4.13, 10.03], [2.88, 2.11, 10.51], [2.88, 12.97, 10.91], [0.96, 0.45, 11.29], [2.87, 6.79, 11.47], [0.96, 10.22, 12.04], [0.95, 5.09, 12.29], [2.88, 3.07, 12.77], [0.96, 12.54, 12.87], [0.96, 0.81, 13.81], [2.88, 15.17, 13.94], [2.88, 9.3, 14.26], [2.88, 11.8, 14.59], [2.88, 6.21, 14.92], [0.96, 9.19, 15.93], [0.96, 3.59, 16.26], [0.96, 6.1, 16.59], [0.96, 0.22, 16.91], [2.88, 14.58, 17.05], [2.88, 2.83, 17.97], [0.96, 12.33, 18.05], [2.88, 10.3, 18.52], [2.88, 5.14, 18.85], [0.96, 8.61, 19.32], [2.88, 14.96, 19.55], [0.96, 2.4, 20.01], [0.96, 13.26, 20.34], [2.88, 11.23, 20.81], [0.96, 4.71, 20.89], [0.96, 8.98, 21.82], [2.88, 7.32, 21.96], [2.88, 1.44, 22.28], [2.88, 3.95, 22.6], [2.88, 14.38, 22.93], [0.96, 1.33, 23.95], [0.96, 11.76, 24.27], [0.96, 14.27, 24.6], [0.96, 8.39, 24.92], [2.88, 6.73, 25.06], [2.88, 10.97, 25.87], [0.96, 4.5, 26.15], [2.88, 2.27, 26.85], [2.88, 13.28, 26.81], [0.96, 0.67, 27.62], [2.88, 7.14, 27.58], [0.96, 10.62, 27.92], [0.96, 5.44, 28.38], [2.88, 3.46, 29.01], [0.95, 12.94, 28.82], [0.96, 1.26, 30.45], [2.88, 15.6, 30.64], [2.88, 9.61, 29.81], [2.88, 12.05, 30.41], [0.96, 9.16, 31.46], [0.96, 11.83, 50.66], [2.88, 10.88, 49.72], [0.96, 13.32, 49.58], [2.88, 13.58, 49.72], [0.96, 14.89, 48.51], [0.96, 12.26, 48.13], [2.88, 13.49, 46.98], [0.96, 10.79, 47.0], [2.88, 10.77, 47.0], [0.96, 12.04, 45.58], [0.96, 14.73, 45.74], [2.88, 0.1, 44.34], [0.96, 13.46, 44.34], [2.88, 13.46, 44.34], [0.96, 14.79, 43.01], [0.96, 12.12, 43.01], [2.88, 13.46, 41.68], [0.96, 0.1, 41.68], [2.88, 0.1, 41.68], [0.96, 12.12, 40.35], [0.96, 14.79, 40.35], [2.88, 0.1, 39.02], [0.96, 13.46, 39.02], [2.88, 13.46, 39.02], [0.96, 14.74, 37.63], [0.96, 12.04, 37.8], [2.87, 13.41, 36.43], [0.96, 0.11, 36.37], [2.88, 0.09, 36.35], [0.96, 12.32, 35.31], [0.96, 14.98, 34.8], [2.88, 0.13, 33.73], [0.96, 13.35, 33.86], [2.88, 13.62, 33.77], [0.96, 11.97, 32.76], [0.96, 6.49, 50.66], [2.88, 5.54, 49.72], [0.96, 7.98, 49.58], [2.88, 8.24, 49.72], [0.96, 9.55, 48.51], [0.96, 6.91, 48.13], [2.88, 8.15, 46.98], [0.96, 5.45, 47.0], [2.88, 5.43, 47.0], [0.96, 6.7, 45.58], [0.96, 9.39, 45.74], [2.88, 10.79, 44.34], [0.96, 8.12, 44.34], [2.88, 8.12, 44.34], [0.96, 9.45, 43.01], [0.96, 6.78, 43.01], [2.88, 8.12, 41.68], [0.96, 10.79, 41.68], [2.88, 10.79, 41.68], [0.96, 6.78, 40.35], [0.96, 9.45, 40.35], [2.88, 10.79, 39.02], [0.96, 8.12, 39.02], [2.88, 8.12, 39.02], [0.96, 9.39, 37.62], [0.96, 6.69, 37.79], [2.87, 8.18, 36.33], [0.96, 10.78, 36.33], [2.88, 10.78, 36.38], [0.96, 6.92, 35.23], [0.96, 9.57, 34.83], [2.88, 10.85, 33.46], [0.96, 7.97, 33.72], [2.88, 8.12, 33.74], [0.96, 6.37, 32.72], [0.96, 1.15, 50.66], [2.88, 0.2, 49.72], [0.96, 2.63, 49.58], [2.88, 2.9, 49.72], [0.96, 4.2, 48.51], [0.96, 1.57, 48.13], [2.88, 2.81, 46.98], [0.96, 0.1, 47.0], [2.88, 0.08, 47.0], [0.96, 1.36, 45.58], [0.96, 4.05, 45.74], [2.88, 5.45, 44.34], [0.96, 2.78, 44.34], [2.88, 2.78, 44.34], [0.96, 4.11, 43.01], [0.96, 1.44, 43.01], [2.88, 2.78, 41.68], [0.96, 5.45, 41.68], [2.88, 5.45, 41.68], [0.96, 1.44, 40.35], [0.96, 4.11, 40.35], [2.88, 5.45, 39.02], [0.96, 2.78, 39.02], [2.88, 2.78, 39.02], [0.96, 4.04, 37.63], [0.96, 1.38, 37.75], [2.87, 2.83, 36.4], [0.96, 5.47, 36.38], [2.88, 5.41, 36.38], [0.96, 1.52, 35.15], [0.96, 4.17, 34.92], [2.88, 5.56, 33.68], [0.96, 2.7, 33.81], [2.88, 2.9, 33.64], [0.96, 1.32, 32.56]], "relaxed_positions_A": [[2.88, 14.32, 6.94], [0.96, 11.51, 8.26], [0.96, 14.0, 8.52], [0.95, 8.05, 8.66], [2.87, 6.46, 9.01], [2.89, 10.73, 9.95], [0.96, 4.13, 10.03], [2.88, 2.11, 10.51], [2.88, 12.97, 10.91], [0.96, 0.45, 11.29], [2.87, 6.79, 11.47], [0.96, 10.22, 12.04], [0.95, 5.09, 12.29], [2.88, 3.07, 12.77], [0.96, 12.54, 12.87], [0.96, 0.81, 13.81], [2.88, 15.17, 13.94], [2.88, 9.3, 14.26], [2.88, 11.8, 14.59], [2.88, 6.21, 14.92], [0.96, 9.19, 15.93], [0.96, 3.59, 16.26], [0.96, 6.1, 16.59], [0.96, 0.22, 16.91], [2.88, 14.58, 17.05], [2.88, 2.83, 17.97], [0.96, 12.33, 18.05], [2.88, 10.3, 18.52], [2.88, 5.14, 18.85], [0.96, 8.61, 19.32], [2.88, 14.96, 19.55], [0.96, 2.4, 20.01], [0.96, 13.26, 20.34], [2.88, 11.23, 20.81], [0.96, 4.71, 20.89], [0.96, 8.98, 21.82], [2.88, 7.32, 21.96], [2.88, 1.44, 22.28], [2.88, 3.95, 22.6], [2.88, 14.38, 22.93], [0.96, 1.33, 23.95], [0.96, 11.76, 24.27], [0.96, 14.27, 24.6], [0.96, 8.39, 24.92], [2.88, 6.73, 25.06], [2.88, 10.98, 25.88], [0.96, 4.5, 26.17], [2.88, 2.27, 26.87], [2.88, 13.28, 26.83], [0.96, 0.69, 27.66], [2.88, 7.16, 27.55], [0.96, 10.6, 27.92], [0.96, 5.45, 28.39], [2.88, 3.51, 29.02], [0.96, 12.91, 28.86], [0.96, 1.23, 30.5], [2.88, 15.57, 30.67], [2.88, 9.58, 29.83], [2.88, 12.01, 30.45], [0.96, 9.09, 31.47], [0.96, 11.81, 50.72], [2.88, 10.86, 49.78], [0.96, 13.3, 49.64], [2.88, 13.56, 49.78], [0.96, 14.86, 48.56], [0.96, 12.23, 48.18], [2.88, 13.47, 47.04], [0.96, 10.77, 47.06], [2.88, 10.74, 47.06], [0.96, 12.02, 45.64], [0.96, 14.71, 45.8], [2.88, 0.08, 44.4], [0.96, 13.44, 44.4], [2.88, 13.44, 44.4], [0.96, 14.77, 43.07], [0.96, 12.1, 43.07], [2.88, 13.44, 41.74], [0.96, 0.08, 41.74], [2.88, 0.08, 41.74], [0.96, 12.1, 40.41], [0.96, 14.77, 40.41], [2.88, 0.08, 39.08], [0.96, 13.44, 39.08], [2.88, 13.44, 39.08], [0.96, 14.71, 37.67], [0.96, 12.02, 37.85], [2.88, 13.38, 36.47], [0.96, 0.08, 36.42], [2.88, 0.06, 36.39], [0.96, 12.29, 35.36], [0.96, 14.94, 34.84], [2.88, 0.08, 33.79], [0.96, 13.31, 33.9], [2.88, 13.59, 33.81], [0.96, 11.92, 32.81], [0.96, 6.47, 50.72], [2.88, 5.52, 49.78], [0.96, 7.95, 49.64], [2.88, 8.21, 49.78], [0.96, 9.52, 48.56], [0.96, 6.89, 48.18], [2.88, 8.13, 47.04], [0.96, 5.42, 47.06], [2.88, 5.4, 47.06], [0.96, 6.68, 45.64], [0.96, 9.36, 45.8], [2.88, 10.77, 44.4], [0.96, 8.09, 44.4], [2.88, 8.09, 44.4], [0.96, 9.43, 43.07], [0.96, 6.76, 43.07], [2.88, 8.09, 41.74], [0.96, 10.77, 41.74], [2.88, 10.77, 41.74], [0.96, 6.76, 40.41], [0.96, 9.43, 40.41], [2.88, 10.77, 39.08], [0.96, 8.09, 39.08], [2.88, 8.09, 39.08], [0.96, 9.36, 37.66], [0.96, 6.66, 37.84], [2.88, 8.14, 36.38], [0.96, 10.75, 36.38], [2.88, 10.75, 36.41], [0.96, 6.89, 35.28], [0.96, 9.54, 34.88], [2.88, 10.8, 33.52], [0.96, 7.94, 33.77], [2.88, 8.1, 33.78], [0.96, 6.34, 32.77], [0.96, 1.13, 50.72], [2.88, 0.18, 49.78], [0.96, 2.61, 49.64], [2.88, 2.87, 49.78], [0.96, 4.18, 48.56], [0.96, 1.55, 48.18], [2.88, 2.78, 47.04], [0.96, 0.08, 47.06], [2.88, 0.06, 47.06], [0.96, 1.33, 45.64], [0.96, 4.02, 45.8], [2.88, 5.42, 44.4], [0.96, 2.75, 44.4], [2.88, 2.75, 44.4], [0.96, 4.09, 43.07], [0.96, 1.42, 43.07], [2.88, 2.75, 41.74], [0.96, 5.42, 41.74], [2.88, 5.42, 41.74], [0.96, 1.42, 40.41], [0.96, 4.09, 40.41], [2.88, 5.42, 39.08], [0.96, 2.75, 39.08], [2.88, 2.75, 39.08], [0.96, 4.01, 37.68], [0.96, 1.35, 37.8], [2.88, 2.81, 36.44], [0.96, 5.44, 36.42], [2.88, 5.38, 36.42], [0.96, 1.48, 35.18], [0.96, 4.14, 34.96], [2.88, 5.51, 33.71], [0.96, 2.66, 33.85], [2.88, 2.87, 33.69], [0.96, 1.29, 32.59]], "largest_force_eV_per_A": 0.03}, "notes_on_the_results": {"warnings": ["LaAlO₃'s bare levels, and so the dipole, are those of its partly filled plane, and may be far from a real surface's. So may the line-up, where the crystals hardly bond."]}, "run_times": ["structure search with the learned potential PET-MAD and D3 (165 atoms): 300 s on 16 vCPUs (Intel Xeon).", "r²SCAN+rVV10 potentials and edges of a bulk crystal in our DFT code, 2 runs (5 to 20 atoms): 4 to 6 s each on 16 vCPUs (AMD EPYC).", "HSE06 band edges of a bulk crystal in our DFT code, 2 runs (5 to 20 atoms): 5 to 18 s each on 16 vCPUs (AMD EPYC).", "r²SCAN+rVV10 relaxation of a slab in our DFT code, 3 runs (60 to 165 atoms): 67 to 913 s each on 16 vCPUs (AMD EPYC).", "r²SCAN+rVV10 single point of a slab in our DFT code, 3 runs (60 to 165 atoms): 40 to 285 s each on 16 vCPUs (AMD EPYC)."]}